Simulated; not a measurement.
{"formula": "La2MoO4(SeO3)2", "space_group": "P-1", "property": "Bader charges", "method": {"name": "r²SCAN, with Bader's analysis of the density", "program": "our DFT code", "known_error": "In our tests on over 100 crystals, our DFT code's and VASP's mean charges of an element differed by 0.01 e in the median, and by about 0.3 e at most, in perchlorates, where our DFT code's match a calculation with all the electrons."}, "notes": ["Sites are numbered by element in the order of the structure's list, and are given only where an element's atoms differ by 0.05 e or more.", "A Bader charge is not an oxidation state: in a salt it's usually smaller, and in an alloy it also counts how the atoms share the space.", "Our own script averages the atoms' charges, and gives any maximum of the density on a bond between two like atoms of a non-metal or metalloid to those atoms.", "The remaining notes are on the crystal's structure and ground state.", "In a wide-gap oxide of Ti, V, Nb, Ta, Mo or W, the gap in r²SCAN is typically 0 to 15% below the measured edge of absorption, by our tests."], "values": {"mean_charges_e": {"La": 2.3, "Mo": 2.74, "Se": 2.09, "O": -1.15}, "charges_of_unlike_sites_e": {"Se1": 2.13, "Se2": 2.06, "O1": -1.21, "O2": -1.15, "O3": -1.21, "O4": -1.05, "O5": -1.16, "O6": -1.22, "O7": -1.05, "O8": -1.21, "O9": -1.21, "O10": -1.06}, "mean_basin_volumes_Å3": {"La": 18.1, "Mo": 10.6, "Se": 14.9, "O": 15.3}}, "structure": {"cell": {"a": 5.432, "b": 7.011, "c": 12.896, "alpha": 85.46, "beta": 83.98, "gamma": 70.07}, "sites": [["La", "2i", 0.0827, 0.3857, 0.3525], ["La", "2i", 0.168, 0.1965, 0.0483], ["Mo", "2i", 0.3606, 0.7784, 0.4423], ["Se", "2i", 0.2631, 0.9273, 0.7774], ["Se", "2i", 0.3944, 0.6035, 0.1323], ["O", "2i", 0.1211, 0.7422, 0.7788], ["O", "2i", 0.147, 0.6283, 0.4681], ["O", "2i", 0.1528, 0.9917, 0.9032], ["O", "2i", 0.1757, 0.0214, 0.3953], ["O", "2i", 0.1818, 0.6636, 0.2387], ["O", "2i", 0.1892, 0.5585, 0.0472], ["O", "2i", 0.3646, 0.3397, 0.6436], ["O", "2i", 0.4167, 0.2141, 0.2043], ["O", "2i", 0.4319, 0.8291, 0.0825], ["O", "2i", 0.4728, 0.7869, 0.5646]], "relaxed_in": "r²SCAN", "starting_structure": "a guess, made by putting other elements into another crystal's structure, and relaxing or resizing it with learned potentials"}, "ground_state": {"method": "r²SCAN", "program": "our DFT code", "energy_above_hull_meV_per_atom": 0, "magnetic_order": "none"}, "run_times": {"this_property": ["Our DFT code, r²SCAN single point with Bader charges (30 atoms, 105 k-points): 62 s on 16 vCPUs (Intel Xeon)."]}}